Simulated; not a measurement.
{"material": "C2/m AlNbO₄(001) on Fm-3m ZrO₂(111)", "family": "junctions of semiconductors and insulators", "design": {"substrate": "ZrO2 Fm-3m", "film": "AlNbO4", "fit": 1}, "method": "One abrupt interface between two stoichiometric slabs in vacuum, at 0 K, with the film strained to the substrate. Each crystal was relaxed beforehand in r²SCAN+rVV10 in VASP. The learned potential PET-MAD ranked its faces and endings, and with D3 chose the arrangement, and but for a ferromagnet set the film's thinning and inner displacements and each slab's far face, which DFT holds as they are. r²SCAN+rVV10 in our DFT code (PAW, 480 eV, dipole correction) relaxed up to 6 Å on each side of the interface, and the same atoms of each slab alone, for up to three pairs of endings. The values are those of the pair with the highest work of separation less what its two cuts cost in the potential. Band edges are those of the unstrained bulk crystals in HSE06, plus any spin–orbit shift from r²SCAN in VASP, lined up by the atoms' potentials in each slab's middle, and followed to the interface along any field there.", "check_against_measurements": {"summary": "The valence offsets were compared with published measurements on 103 pairs, whatever face was measured, and the conduction offsets on 40, many of them derived from measured gaps. They were 0.91 and 0.93 eV off (root mean square). Half of the valence offsets were within 0.38 eV, but 19 missed by over 1 eV, and the worst by 3.9 eV. Sorted afterwards, those with a face that is said to be made neutral by a partly filled plane, or with a warning of a field, did no better than predicting no change, and those with a gap of over 6 eV were about 1.2 eV off. The work and the dipole are unchecked. About a fifth of the library was added after this comparison: most of its magnets, ordered alloys and semimetals, every crystal of over 24 atoms, and those with Pr, Nd or a noble gas.", "properties": {"valence offset": {"bar": "missed, with a mean error in a change of 0.92 eV, against a bar of 0.35 and 1.76 for predicting no change", "least_change_taken_as_resolved": "0.95 eV"}, "conduction offset": {"bar": "missed, with a mean error in a change of 0.70 eV, against a bar of 0.35 and 1.42 for predicting no change", "least_change_taken_as_resolved": "0.95 eV"}}}, "known_limit": "Our DFT code often warns that a k-mesh, which is shifted off Γ, lacks the crystal's symmetry. For 107 bulk crystals with that warning, the HSE06 gaps were within 0.1 eV of VASP's. Its effect on the slabs is untested.", "warnings": ["Nothing tests whether the two crystals would react, or whether this interface could be grown. Other faces, endings or oxygen contents can give very different values."], "substrate": {"formula": "ZrO2", "space_group": "Fm-3m", "lattice_lengths_A": [5.081, 5.081, 5.081], "face": "(111)", "cells_in_the_ending": 1, "outer_planes_before_relaxing": "O, Zr at 0.7 Å, O at 1.5 Å, O at 2.9 Å", "hse06_gap_eV": 5.0, "spin_orbit_coupling_included": true, "bare_ionisation_energy_eV": 7.88, "bare_electron_affinity_eV": 2.88}, "film": {"formula": "AlNbO4", "space_group": "C2/m", "lattice_lengths_A": [12.107, 3.755, 6.469], "face": "(001)", "cells_in_the_ending": 1, "outer_planes_before_relaxing": "AlO₂, NbO at 0.5 Å, O at 2.1 Å, O at 2.4 Å", "hse06_gap_eV": 5.12, "spin_orbit_coupling_included": true, "bare_ionisation_energy_eV": 8.4, "bare_electron_affinity_eV": 3.29}, "fit": "2 cells of AlNbO₄(001) on 4 of ZrO₂(111), with [010] along [10-1], in 44.7 Å² and 156 atoms; the film is strained by +2.8% and −4.3% in the plane and +0.6% along its normal", "values": {"valence_offset_eV": -0.29, "conduction_offset_eV": -0.17, "work_of_separation_J_per_m2": 1.54, "shortest_distance_across_A": 2.02, "interface_dipole_eV": 0.23, "alignment": "staggered (type II), with the lower conduction edge in AlNbO₄ and the higher valence edge in ZrO₂"}, "standard_errors": {}, "definitions": {"valence_offset_eV": "The film's valence edge less the substrate's.", "conduction_offset_eV": "The film's conduction edge less the substrate's.", "work_of_separation_J_per_m2": "The energy to part the interface into two relaxed slabs, with the film still strained.", "shortest_distance_across_A": "The shortest distance between an atom of the substrate and one of the film.", "interface_dipole_eV": "How far joining raises the film's levels against the substrate's, from where a common vacuum level puts them."}, "search": ["the learned potential PET-MAD, with D3's dispersion, relaxed 32 placings, and has a work of separation of 1.49 J/m² for this one", "ZrO₂ ends, before relaxing and in one cell of its face, in O, Zr at 0.7 Å, O at 1.5 Å, O at 2.9 Å", "AlNbO₄ ends, before relaxing and in one cell of its face, in AlO₂, NbO at 0.5 Å, O at 2.1 Å, O at 2.4 Å"], "other_endings": [], "bonding": "shortest distance across 2.02 Å (Al–O, the film's atom first); contacts within 1.17 times their covalent radii and 0.7 Å of both atoms' shortest: Al–O 4.5 per nm² at 2.02 Å, Nb–O 4.5 per nm² at 2.11 Å, O–Zr 8.9 per nm² at 2.22–2.39 Å", "structure": {"cell_A": [[3.593, 0.0, 0.0], [0.0, 12.445, 0.0], [0.0, 0.0, 51.2]], "symbols": "O Zr O O Zr O O Zr O O Zr O O Zr O O Zr O O Zr O O Zr O O Zr O O Zr O O Zr O O Zr O O Zr O O Zr O O Zr O O Zr O O Zr O O Zr O O Zr O O Zr O O Zr O O Zr O O Zr O O Zr O O Zr O O Zr O O Zr O O Zr O O O Al O Nb O O Nb O Al O O O O Al O Nb O O Nb O Al O O O O Al O Nb O O Nb O Al O O O O Al O Nb O O Nb O Al O O O O Al O Nb O O Nb O Al O O O O Al O Nb O O Nb O Al O O", "substrate_atoms": 84, "positions_from_the_learned_potential_A": [[0.0, 2.07, 6.83], [3.59, 12.44, 7.62], [1.8, 1.04, 8.36], [0.0, 12.44, 9.77], [1.79, 1.03, 10.52], [0.0, 2.07, 11.25], [1.8, 1.04, 12.72], [0.0, 2.07, 13.45], [3.59, 0.0, 14.18], [0.0, 2.07, 15.65], [0.0, 0.0, 16.38], [1.8, 1.04, 17.12], [0.0, 0.0, 18.58], [1.8, 1.04, 19.32], [0.0, 2.07, 20.05], [1.82, 0.96, 21.46], [0.07, 2.11, 22.24], [0.02, 0.18, 23.1], [0.17, 2.34, 24.6], [0.26, 0.1, 25.19], [2.05, 0.95, 25.78], [1.8, 5.19, 6.83], [1.79, 3.1, 7.62], [0.0, 4.15, 8.36], [1.8, 3.11, 9.77], [3.59, 4.15, 10.52], [1.8, 5.18, 11.25], [3.59, 4.15, 12.72], [1.8, 5.19, 13.45], [1.8, 3.11, 14.18], [1.8, 5.19, 15.65], [1.8, 3.11, 16.38], [3.59, 4.15, 17.12], [1.8, 3.11, 18.58], [0.0, 4.15, 19.32], [1.8, 5.19, 20.05], [0.03, 4.26, 21.58], [1.81, 5.22, 22.25], [1.88, 2.99, 22.9], [1.79, 5.04, 24.34], [2.0, 3.18, 25.24], [3.57, 4.47, 26.1], [0.0, 8.3, 6.83], [3.59, 6.21, 7.62], [1.8, 7.26, 8.36], [0.0, 6.22, 9.77], [1.79, 7.26, 10.52], [0.0, 8.3, 11.25], [1.8, 7.26, 12.72], [0.0, 8.3, 13.45], [3.59, 6.22, 14.18], [0.0, 8.3, 15.65], [0.0, 6.22, 16.38], [1.8, 7.26, 17.12], [0.0, 6.22, 18.58], [1.8, 7.26, 19.32], [0.0, 8.3, 20.05], [1.78, 7.18, 21.46], [3.52, 8.33, 22.24], [3.57, 6.41, 23.1], [3.42, 8.56, 24.6], [3.33, 6.32, 25.19], [1.54, 7.18, 25.78], [1.8, 11.41, 6.83], [1.79, 9.33, 7.62], [0.0, 10.37, 8.36], [1.8, 9.33, 9.77], [3.59, 10.37, 10.52], [1.8, 11.41, 11.25], [3.59, 10.37, 12.72], [1.8, 11.41, 13.45], [1.8, 9.33, 14.18], [1.8, 11.41, 15.65], [1.8, 9.33, 16.38], [3.59, 10.37, 17.12], [1.8, 9.33, 18.58], [0.0, 10.37, 19.32], [1.8, 11.41, 20.05], [3.56, 10.48, 21.58], [1.78, 11.45, 22.25], [1.71, 9.21, 22.91], [1.8, 11.27, 24.34], [1.59, 9.4, 25.24], [0.02, 10.7, 26.1], [2.69, 10.94, 44.37], [0.9, 0.77, 44.3], [2.69, 0.31, 44.04], [2.69, 2.42, 44.25], [2.69, 9.2, 43.77], [2.7, 0.26, 42.24], [2.69, 9.31, 41.98], [2.7, 0.38, 40.46], [0.9, 1.0, 40.24], [2.7, 9.22, 40.13], [2.7, 2.6, 39.9], [2.7, 11.06, 39.87], [2.7, 0.58, 38.17], [2.7, 9.07, 38.13], [2.7, 2.42, 37.92], [0.9, 10.66, 37.74], [2.7, 11.27, 37.53], [2.7, 2.26, 36.09], [2.7, 11.43, 35.74], [2.7, 2.41, 34.3], [2.7, 9.25, 34.08], [2.7, 11.27, 33.91], [0.9, 10.85, 33.7], [2.7, 0.66, 33.65], [2.69, 2.62, 32.02], [2.62, 11.1, 31.94], [0.82, 10.67, 31.7], [0.82, 0.21, 31.44], [2.61, 0.89, 31.32], [0.53, 10.39, 29.89], [2.45, 1.29, 29.59], [0.57, 10.8, 28.14], [2.27, 11.55, 28.19], [2.22, 1.05, 27.78], [0.42, 0.55, 27.53], [1.39, 9.12, 27.42], [0.9, 4.72, 44.37], [2.7, 7.0, 44.3], [0.9, 6.53, 44.04], [0.9, 8.64, 44.25], [0.9, 2.97, 43.77], [0.9, 6.48, 42.24], [0.9, 3.08, 41.98], [0.9, 6.6, 40.46], [2.7, 7.22, 40.24], [0.9, 3.0, 40.13], [0.9, 8.82, 39.9], [0.9, 4.83, 39.87], [0.9, 6.8, 38.17], [0.9, 2.84, 38.13], [0.9, 8.64, 37.92], [2.7, 4.44, 37.74], [0.9, 5.05, 37.53], [0.9, 8.48, 36.09], [0.9, 5.21, 35.74], [0.9, 8.64, 34.3], [0.9, 3.03, 34.08], [0.9, 5.04, 33.91], [2.7, 4.63, 33.7], [0.9, 6.88, 33.65], [0.91, 8.84, 32.02], [0.97, 4.88, 31.94], [2.77, 4.44, 31.7], [2.78, 6.43, 31.45], [0.98, 7.11, 31.32], [3.06, 4.17, 29.89], [1.15, 7.51, 29.59], [3.02, 4.57, 28.14], [1.32, 5.33, 28.18], [1.37, 7.27, 27.78], [3.17, 6.77, 27.54], [2.2, 2.9, 27.42]], "relaxed_positions_A": [[0.0, 2.07, 6.83], [3.59, 12.44, 7.62], [1.8, 1.04, 8.36], [0.0, 12.44, 9.77], [1.79, 1.03, 10.52], [0.0, 2.07, 11.25], [1.8, 1.04, 12.72], [0.0, 2.07, 13.45], [3.59, 0.0, 14.18], [0.0, 2.07, 15.65], [0.0, 0.0, 16.38], [1.8, 1.04, 17.12], [0.0, 0.0, 18.58], [1.8, 1.04, 19.32], [0.0, 2.07, 20.05], [1.82, 0.96, 21.46], [0.07, 2.1, 22.25], [0.03, 0.17, 23.1], [0.17, 2.32, 24.61], [0.25, 0.09, 25.2], [2.05, 0.94, 25.79], [1.8, 5.19, 6.83], [1.79, 3.1, 7.62], [0.0, 4.15, 8.36], [1.8, 3.11, 9.77], [3.59, 4.15, 10.52], [1.8, 5.18, 11.25], [3.59, 4.15, 12.72], [1.8, 5.19, 13.45], [1.8, 3.11, 14.18], [1.8, 5.19, 15.65], [1.8, 3.11, 16.38], [3.59, 4.15, 17.12], [1.8, 3.11, 18.58], [0.0, 4.15, 19.32], [1.8, 5.19, 20.05], [0.03, 4.25, 21.58], [1.82, 5.22, 22.26], [1.88, 2.99, 22.91], [1.79, 5.04, 24.35], [2.0, 3.16, 25.25], [3.56, 4.45, 26.1], [0.0, 8.3, 6.83], [3.59, 6.21, 7.62], [1.8, 7.26, 8.36], [0.0, 6.22, 9.77], [1.79, 7.26, 10.52], [0.0, 8.3, 11.25], [1.8, 7.26, 12.72], [0.0, 8.3, 13.45], [3.59, 6.22, 14.18], [0.0, 8.3, 15.65], [0.0, 6.22, 16.38], [1.8, 7.26, 17.12], [0.0, 6.22, 18.58], [1.8, 7.26, 19.32], [0.0, 8.3, 20.05], [1.77, 7.18, 21.46], [3.52, 8.33, 22.25], [3.57, 6.4, 23.1], [3.42, 8.55, 24.61], [3.34, 6.31, 25.2], [1.54, 7.16, 25.79], [1.8, 11.41, 6.83], [1.79, 9.33, 7.62], [0.0, 10.37, 8.36], [1.8, 9.33, 9.77], [3.59, 10.37, 10.52], [1.8, 11.41, 11.25], [3.59, 10.37, 12.72], [1.8, 11.41, 13.45], [1.8, 9.33, 14.18], [1.8, 11.41, 15.65], [1.8, 9.33, 16.38], [3.59, 10.37, 17.12], [1.8, 9.33, 18.58], [0.0, 10.37, 19.32], [1.8, 11.41, 20.05], [3.56, 10.47, 21.58], [1.77, 11.44, 22.26], [1.71, 9.21, 22.91], [1.81, 11.26, 24.35], [1.59, 9.38, 25.25], [0.03, 10.68, 26.1], [2.69, 10.97, 44.39], [0.9, 0.8, 44.32], [2.69, 0.34, 44.06], [2.69, 2.44, 44.27], [2.69, 9.22, 43.79], [2.69, 0.29, 42.26], [2.69, 9.34, 42.0], [2.69, 0.41, 40.48], [0.9, 1.03, 40.26], [2.69, 9.25, 40.15], [2.69, 2.63, 39.92], [2.7, 11.09, 39.89], [2.7, 0.61, 38.19], [2.69, 9.09, 38.15], [2.69, 2.45, 37.94], [0.9, 10.69, 37.76], [2.7, 11.3, 37.55], [2.7, 2.29, 36.11], [2.69, 11.46, 35.76], [2.7, 2.44, 34.32], [2.7, 9.28, 34.1], [2.69, 11.3, 33.93], [0.9, 10.88, 33.72], [2.7, 0.69, 33.68], [2.69, 2.65, 32.03], [2.62, 11.14, 31.95], [0.83, 10.71, 31.73], [0.81, 0.24, 31.48], [2.61, 0.91, 31.36], [0.55, 10.44, 29.91], [2.45, 1.26, 29.61], [0.55, 10.79, 28.14], [2.27, 11.54, 28.15], [2.22, 1.03, 27.8], [0.42, 0.54, 27.54], [1.39, 9.1, 27.44], [0.9, 4.75, 44.39], [2.69, 7.03, 44.32], [0.9, 6.56, 44.06], [0.9, 8.67, 44.27], [0.9, 3.0, 43.79], [0.9, 6.51, 42.26], [0.9, 3.11, 42.0], [0.9, 6.63, 40.48], [2.7, 7.25, 40.26], [0.9, 3.03, 40.15], [0.9, 8.85, 39.92], [0.9, 4.86, 39.89], [0.9, 6.83, 38.19], [0.9, 2.87, 38.15], [0.9, 8.67, 37.94], [2.7, 4.47, 37.76], [0.9, 5.08, 37.55], [0.9, 8.51, 36.11], [0.9, 5.24, 35.76], [0.9, 8.66, 34.32], [0.9, 3.06, 34.1], [0.9, 5.07, 33.93], [2.69, 4.65, 33.72], [0.9, 6.91, 33.68], [0.9, 8.88, 32.03], [0.97, 4.92, 31.95], [2.77, 4.49, 31.73], [2.78, 6.46, 31.48], [0.98, 7.14, 31.36], [3.05, 4.22, 29.91], [1.14, 7.49, 29.61], [3.04, 4.57, 28.14], [1.33, 5.32, 28.15], [1.38, 7.25, 27.8], [3.17, 6.76, 27.54], [2.2, 2.88, 27.44]], "largest_force_eV_per_A": 0.021}, "run_times": ["structure search with the learned potential PET-MAD and D3 (156 atoms): 360 s on 16 vCPUs (AMD EPYC).", "r²SCAN+rVV10 potentials and edges of a bulk crystal in our DFT code, 2 runs (3 to 12 atoms): 3 to 6 s each on 16 vCPUs (AMD EPYC).", "HSE06 band edges of a bulk crystal in our DFT code, 2 runs (3 to 12 atoms): 7 to 10 s each on 16 vCPUs (AMD EPYC, Intel Xeon).", "r²SCAN+rVV10 relaxation of a slab in our DFT code, 3 runs (72 to 156 atoms): 47 to 530 s each on 16 vCPUs (AMD EPYC, Intel Xeon).", "r²SCAN+rVV10 single point of a slab in our DFT code, 3 runs (72 to 156 atoms): 25 to 98 s each on 16 vCPUs (AMD EPYC)."]}